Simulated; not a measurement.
{"series": "Adsorption of OHx on bare rutile GeO₂(110)", "what_changes": "the number of H", "about": "These values are gathered from the members' own records, and the series may have further members that aren't given here. A pair of members is compared in the methods that have both. The methods disagree on it if two put it in opposite orders, each by more than any stated margin, and it's otherwise too close to tell if one is within that margin. Signs are counted likewise. A percentage is null where the mean size is within the margin. Agreement between methods doesn't show that they're right.", "quantities": [{"quantity": "adsorption energy, in eV", "methods_and_checks": ["Plane-wave PAW DFT, with one adsorbate in a periodic slab's cell. A learned potential proposed the poses, r²SCAN+rVV10 relaxed the best, and the other functionals took its lowest structure, which they relaxed again on metals and left as it was elsewhere, so another form may be lower in them. Each value is for the lowest structure found in which the adsorbate stays whole, counted from the clean slab and the free adsorbate, and is negative for binding. A member that reacted in every start, or in effect in its lowest structure, is missing. Reactions weren't searched for and no barrier was calculated, so a member with no remark on a lower product may be only metastable too. Members can also differ in their cell, as each one's coverage shows, and unlike surfaces in their slab's thickness and in how fully they're ended."], "members": [{"member": "O", "note": "0.9 per nm²; O bonded to the surface's Ge at 1.92 Å; its class is unchecked against measurements", "r²SCAN+rVV10": -1.72, "rev-vdW-DF2": -2.14, "RPBE-D3": -1.73, "HSE06-D3": -1.46, "ωB97M-V": -1.56}, {"member": "OH", "note": "0.9 per nm²; O bonded to the surface's Ge at 1.79 Å, hydrogen-bonded; this state may have a partly filled band, so its energy may depend more than usual on the coverage; its class is unchecked against measurements; its own record has a doubt", "r²SCAN+rVV10": -1.39, "rev-vdW-DF2": -1.65, "RPBE-D3": -1.38, "HSE06-D3": -0.55}, {"member": "H2O", "note": "0.9 per nm²; O bonded to the surface's Ge at 2.01 Å, hydrogen-bonded", "r²SCAN+rVV10": -1.44, "rev-vdW-DF2": -1.23, "RPBE-D3": -1.02, "HSE06-D3": -1.34, "ωB97M-V": -1.4}], "agreement": {"margin": 0.05, "all methods": {"on_each_member's_sign": {"agree": 3, "disagree": 0}, "on_each_pair's_order": {"agree": 2, "disagree": 1}}, "rev-vdW-DF2 against r²SCAN+rVV10": {"on_each_member's_sign": {"agree": 3, "disagree": 0}, "on_each_pair's_order": {"agree": 2, "disagree": 0, "too_close_to_tell": 1}, "mean_difference": -0.157, "mean_absolute_difference_as_percent_of_the_mean_size": 19.6, "mean_absolute_difference_in_changes_between_members_as_percent_of_their_mean_size": 190.9}, "RPBE-D3 against r²SCAN+rVV10": {"on_each_member's_sign": {"agree": 3, "disagree": 0}, "on_each_pair's_order": {"agree": 2, "disagree": 0, "too_close_to_tell": 1}, "mean_difference": 0.14, "mean_absolute_difference_as_percent_of_the_mean_size": 9.7, "mean_absolute_difference_in_changes_between_members_as_percent_of_their_mean_size": 130.3}, "HSE06-D3 against r²SCAN+rVV10": {"on_each_member's_sign": {"agree": 3, "disagree": 0}, "on_each_pair's_order": {"agree": 2, "disagree": 0, "too_close_to_tell": 1}, "mean_difference": 0.4, "mean_absolute_difference_as_percent_of_the_mean_size": 26.4, "mean_absolute_difference_in_changes_between_members_as_percent_of_their_mean_size": 224.2}, "ωB97M-V against r²SCAN+rVV10": {"on_each_member's_sign": {"agree": 2, "disagree": 0}, "on_each_pair's_order": {"agree": 1, "disagree": 0}, "mean_difference": 0.1, "mean_absolute_difference_as_percent_of_the_mean_size": 6.3, "mean_absolute_difference_in_changes_between_members_as_percent_of_their_mean_size": 42.9}}}]}